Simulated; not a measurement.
{"formula": "LiTl2CmCl6", "space_group": "P-1", "property": "magnetic ordering temperature, exchange couplings and magnons", "method": {"name": "r²SCAN+rVV10 fit to collinear orders' energies, with a classical Monte Carlo", "program": "The DFT code and UppASD 6.0.2", "known_error": "Our tests had too few crystals with such spins to give its error."}, "notes": ["These values belong to the calculated collinear order, which may well not be the real one, and another order would have others.", "The couplings are from the energies of collinear orders, with the relaxed crystal held. 19 runs were made, in cells of up to 40 atoms. The k-meshes have 12 to 24 points.", "The Curie–Weiss temperature is much rougher than an ordering temperature, and can have the wrong sign where couplings compete.", "With the same couplings, quantum spins S would have mean-field and Curie–Weiss temperatures (S + 1)/S times as large as these classical ones.", "An element's sites are numbered as they come in the structure.", "The remaining notes are on the crystal's structure and ground state.", "Nearly all the compounds of Cm from which the hull is built are copies of like elements' compounds, so a missing competing phase is likelier than usual.", "Without spin–orbit coupling, the gap in r²SCAN+rVV10 of a halide of Tl or Pb is typically about 10% too narrow.", "With spin–orbit coupling a gap in r²SCAN+rVV10 is usually too narrow, so it needn't be nearer the real one than the gap without.", "r²SCAN+rVV10 can choose the wrong magnetic order, or give one to a crystal that really has none."], "values": {"curie_temperature_K": null}, "structure": {"cell": {"a": 7.257, "b": 7.311, "c": 10.126, "alpha": 89.71, "beta": 89.71, "gamma": 87.6}, "sites": [["Li", "1a", 0, 0, 0], ["Li", "1h", 0.5, 0.5, 0.5], ["Tl", "2i", 0.0067, 0.5017, 0.745], ["Tl", "2i", 0.4954, 0.9933, 0.238], ["Cm", "1b", 0, 0, 0.5], ["Cm", "1e", 0.5, 0.5, 0], ["Cl", "2i", 0.0553, 0.9391, 0.2416], ["Cl", "2i", 0.2208, 0.2878, 0.4974], ["Cl", "2i", 0.24, 0.7585, 0.9425], ["Cl", "2i", 0.2479, 0.2412, 0.0025], ["Cl", "2i", 0.287, 0.77, 0.5567], ["Cl", "2i", 0.4444, 0.5589, 0.2587]], "relaxed_in": "r²SCAN+rVV10", "starting_structure": "a guess, made by putting other elements into another crystal's structure, with its cell estimated from like compounds, by learned potentials and a fit to DFT's volumes"}, "ground_state": {"method": "r²SCAN+rVV10", "program": "dft", "energy_above_hull_meV_per_atom": 42, "magnetic_order": "ferrimagnetic", "kind_of_order_is_decided_in_this_method": false}, "notes_on_the_results": {"notes": ["Because of the f moments of Cm, none of the figures below is given as a value.", "They are fitted to E = −Σ J e·e over pairs of unit vectors, so a positive J favours parallel spins. There are 8 couplings, out to 7.3 Å, which take in those of longer bonds. The fit misses the energies by 0.00 meV per spin, where those energies span 0.14 meV per spin. The spins are Cm1 7.0 and Cm2 7.0 μB, by the orders' net moments. Spin–orbit coupling is left out, and the functional describes the f moments of Cm badly, so what follows may be far from the truth.", "The chief couplings in meV, each with the first atom's number of such neighbours and how their spins lie: Cm1–Cm2 −0.02 (4 at 7.15 Å, opposed), −0.02 (2 at 7.27 Å, opposed), −0.01 (2 at 7.32 Å, opposed); Cm1–Cm1 −0.01 (2 at 7.26 Å, parallel), −0.02 (2 at 7.31 Å, parallel); Cm2–Cm2 −0.02 (2 at 7.26 Å, parallel), −0.02 (2 at 7.31 Å, parallel).", "All of one atom's couplings add up to: Cm1 +0.08, Cm2 +0.07 meV. In such a sum each counts as positive where it favours this order. In the model, parallel spins lie 0.14 meV per spin above this order, with the structure held.", "Cooled in UppASD, the model ends in a spiral or canted state, under 0.01 meV per spin below this order. That gain is 1.9% of the cooled state's energy. In that state the Cm1–Cm2 pairs at 7.27 Å that are opposed in this order have a mean cosine of −0.13, and the Cm1–Cm2 pairs at 7.32 Å that are opposed in this order have a mean cosine of +0.69. The gain is under twice what the fit misses its own energies by, so it doesn't show which state is really lower.", "In a classical Monte Carlo (UppASD) the cooled state orders at 0.11 K, against 0.29 K in mean field. That state isn't the collinear order that was calculated. The Curie–Weiss temperature is −0.78 K for these classical spins.", "The remaining notes are on the crystal's structure and ground state.", "The magnetic order is undecided, since the lowest states are too close to rank with confidence. Its opposed Cm moments are equal, as in an antiferromagnet, and it counts as ferrimagnetic only because no symmetry relates their sites. The spins lie 7.1 Å or more apart and hardly couple, so they would be paramagnetic at all but the lowest temperatures."]}, "run_times": {"this_property": ["r²SCAN+rVV10 single point, 19 runs (spin-polarised): from 58 s (20 atoms, 24 k-points) to 4.3 min (40 atoms, 12 k-points) on 16 vCPUs (Intel Xeon), summing to 38 min.", "UppASD, classical Heisenberg Monte Carlo temperature scan with the model's ground state (2 spins and 12 couplings per cell, supercells of some thousands of spins): 23 s on 16 vCPUs (AMD EPYC).", "Together these used 10 vCPU-hours."]}}